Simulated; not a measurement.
{"property": "how strain changes a point defect's energies", "host": "α-quartz", "formula": "SiO2", "defect": "F on a site of O", "symbol": "F_O", "method": "Plane-wave PAW DFT, in a supercell of 144 sites with one k-point away from Γ, Gaussian smearing of 0.01 eV and no symmetry, at 0 K and without vibrations, dispersion or spin–orbit coupling. Each charge starts from its own lowest site, structure and spin, which a search of many sites, rebonded shapes and random moves had found in r²SCAN and HSE06, without strain and with an older build. HSE06 relaxed the atoms to 0.005 eV/Å without strain, and to 0.01 at each strain of the series. DD-r²SCAN and r²SCAN each moved the atoms again, without strain. Each method has its own lattice and elastic constants, and its cutoff's middle is 510 eV in HSE06, 570 eV in DD-r²SCAN and 570 eV in r²SCAN. DD-r²SCAN is a dielectric-dependent global hybrid on r²SCAN, whose 41.7% of exact exchange is the inverse of r²SCAN's optical permittivity. G₀W₀ gives only the slope of the host's gap, on r²SCAN's orbitals and lattice and among 4×4×2 k-points, and warned that its gap or screening isn't converged. Each relaxed cell was searched for lower electronic states. A strained one starts from the unstrained structure and magnetic order, so another form may come lower under strain. Dipoles come from the stress less the perfect supercell's, averaged over the defect's own symmetry. Charged formation energies have Kumagai and Oba's correction, with r²SCAN's static permittivity and its slope in the strain. Their dipoles take the band edge's own slope, in place of the program's estimated offset.", "known_error": "Against measurements, and as a share of their mean size, HSE06 missed the volumes of 12 dopants in Si, Ge, GaAs and diamond by 20% on average, the pressure shifts of 16 levels in Si, Ge, GaAs and InP by 19%, and the traceless dipoles of 6 defects in Si and diamond by 26%, with every clear sign right. Most of those levels' shifts are largely the band's own. No other host was checked, and so no oxide or nitride.", "definitions": "Strain and stress are positive in tension. The conventional cell's a lies along x and its b in the plane of x and y, and tensors are listed as xx, yy, zz, yz, xz and xy. The elastic dipole is minus the formation energy's slope in the strain, with the atoms' chemical potentials fixed. The relaxation volume is that energy's slope in the pressure, where 1 Å³ is 6.24 meV/GPa. It's the crystal's change of volume at a fixed number of sites. An atom's listed neighbours are only its nearest, and may leave out bonds that are over about a tenth longer. A charged defect's values depend on where its electrons go, and have the Fermi level tied to the valence band's top unless they name the conduction band. Where a strain splits either edge, dipoles and slopes take its mean, while the series takes the highest valence state and the lowest conduction one. Under biaxial strain the crystal is a film on the named plane with a free face, and under uniaxial stress a bar along the named direction with free sides, both by linear elasticity. Slopes are for the printed orientation under each equivalent plane or direction. The series takes at each sign the one that lowers the energy most, as if the defect could turn. Each charge is oriented and turned by itself, so the difference of two charges' printed slopes needn't be a level's. The values hold only for the printed form and its copies under the host's symmetry. Any form on an unlike site or along an unlike bond wasn't strained, though it can lie close in energy and have slopes of the other sign.", "notes": ["In this host relaxation volumes, and the slopes that follow from them, can depend on the supercell's size. In r²SCAN a larger supercell changed 5 of 14 tested states' relaxation volumes in this host by 12 to 26%.", "A charged state's volume from the pressure series' energies is rough in this host. A level that involves a strongly relaxed state can depend on the cell. "], "host_crystal": {"space_group": "P3_221", "a_b_c_Å": {"HSE06": [4.982, 4.982, 5.467], "DD-r²SCAN": [4.904, 4.904, 5.392], "r²SCAN": [4.919, 4.919, 5.416]}, "volume_per_atom_Å3": {"HSE06": 13.06, "DD-r²SCAN": 12.48, "r²SCAN": 12.61}, "bulk_modulus_GPa": {"HSE06": 32, "DD-r²SCAN": 36, "r²SCAN": 38}, "elastic_constants_in_HSE06_GPa": {"C11": 87, "C12": -3, "C13": 7, "C14": 20, "C24": -20, "C33": 94, "C44": 55, "C56": 20, "C66": 45}, "band_gap_eV": {"HSE06": 7.7, "DD-r²SCAN": 10.63, "r²SCAN": 6.61}, "gap_under_pressure_meV_per_GPa": {"HSE06": 105.0, "DD-r²SCAN": 129.0, "r²SCAN": 93.1, "G₀W₀": 77.2}, "dipole_to_add_per_unit_charge_for_the_conduction_band_in_HSE06_eV": [3.5, 3.5, 3.0, 0.0, 0.0, 0.0]}, "states": [{"charge": 1, "net_spin_μB": 0, "structure_in_HSE06": {"point_group_within_0.1_Å": "1", "in_words": "One F has 2 Si at 1.74 to 1.76 Å, and lies on a site of O, which in the perfect crystal has 2 neighbours at a mean 1.61 Å.", "nearest_atoms_Å": ["F 0.00 0.00 0.00", "Si 0.45 -1.47 0.82", "Si -1.09 0.79 -1.15"]}, "Bader_charges_and_volumes_in_HSE06": "F -0.90 e and 14.8 Å³; the perfect host's O -1.68 e and 18.2 Å³; the perfect host's Si +3.35 e and 2.7 Å³", "elastic_dipole_eV": {"HSE06": [-0.2, -1.6, 0.0, 1.0, 0.0, 0.5], "DD-r²SCAN": [-0.3, -1.7, 0.0, 1.3, -0.1, 0.6], "r²SCAN": [-0.4, -1.5, 0.2, 1.3, -0.2, 0.5]}, "relaxation_volume_Å3": {"HSE06": -3.1, "DD-r²SCAN": -3.3, "r²SCAN": -2.7}, "relaxation_volume_with_the_Fermi_level_at_the_conduction_band_Å3": {"HSE06": 13.7, "DD-r²SCAN": 17.4, "r²SCAN": 12.2}, "slopes_of_the_formation_energy": {"meV_per_%_of_biaxial_strain": {"(0 0 1)": {"HSE06": 17, "DD-r²SCAN": 20, "r²SCAN": 19}}, "meV_per_%_of_strain_under_uniaxial_stress": {"[1 0 0], [1 1 0]": {"HSE06": 5, "DD-r²SCAN": 5, "r²SCAN": 5}, "[0 1 0]": {"HSE06": 14, "DD-r²SCAN": 16, "r²SCAN": 15}}}}, {"charge": -1, "net_spin_μB": 0, "structure_in_HSE06": {"point_group_within_0.1_Å": "1", "in_words": "One F lies between the sites, with 1 Si at 1.69 Å. A site of O, which in the perfect crystal has 2 neighbours at a mean 1.61 Å, is empty, with 1 Si at 1.18 Å and 1 Si at 1.36 Å from its middle. The host's other largest moves are Si by 0.46 Å and O by 0.35 Å.", "nearest_atoms_Å": ["F 0.32 0.76 -0.02", "Si -0.89 -0.13 -0.81", "Si 0.03 -1.97 0.51", "O -2.10 0.81 -0.13"]}, "Bader_charges_and_volumes_in_HSE06": "F -0.90 e and 13.5 Å³", "elastic_dipole_eV": {"HSE06": [1.9, -2.0, -1.4, 1.8, -1.5, -0.8], "DD-r²SCAN": [2.4, -1.4, -1.4, 2.1, -1.8, -1.3], "r²SCAN": [2.4, -0.9, -1.3, 2.2, -1.9, -1.2]}, "relaxation_volume_Å3": {"HSE06": -2.3, "DD-r²SCAN": -0.3, "r²SCAN": 0.9}, "relaxation_volume_with_the_Fermi_level_at_the_conduction_band_Å3": {"HSE06": -19.1, "DD-r²SCAN": -20.9, "r²SCAN": -14.0}, "slopes_of_the_formation_energy": {"meV_per_%_of_biaxial_strain": {"(0 0 1)": {"HSE06": -1, "DD-r²SCAN": -12, "r²SCAN": -19}}, "meV_per_%_of_strain_under_uniaxial_stress": {"[1 0 0]": {"HSE06": -14, "DD-r²SCAN": -18, "r²SCAN": -19}, "[1 1 0]": {"HSE06": 9, "DD-r²SCAN": 8, "r²SCAN": 4}, "[0 1 0]": {"HSE06": 4, "DD-r²SCAN": -5, "r²SCAN": -8}}}}], "levels": [{"transition": "(+1/-1)", "above_the_valence_band_eV": {"HSE06": 5.19, "DD-r²SCAN": 7.06, "r²SCAN": 4.32}, "growth_of_its_distance_from_the_valence_band_meV_per_GPa": {"HSE06": 3, "DD-r²SCAN": 9, "r²SCAN": 11}, "growth_of_its_distance_from_the_conduction_band_meV_per_GPa": {"HSE06": 102, "DD-r²SCAN": 120, "r²SCAN": 82}}], "agreement_of_the_methods": "Each of the defect's volumes and slopes has 3 methods. Of the 12 that aren't close to zero, they differ on the sign of 2 (the volume of the charge -1 and the uniaxial slope for the charge -1 on [0 1 0]), and their range is a median 32% of the largest size. They agree on the order of the charges' volumes.", "series_in_HSE06": {"hydrostatic_pressure": {"volume_change_%": [-1.5, 0.0, 1.5], "pressure_GPa": [0.52, 0.0, -0.45], "band_gap_eV": [7.754, 7.702, 7.649], "charge_+1": {"change_in_formation_energy_meV": [-9, 0, 12], "the_same_at_the_conduction_band_meV": [43, 0, -41], "mean_distance_from_F_to_its_2_nearest_Si_Å": [1.751, 1.753, 1.755]}, "charge_-1": {"change_in_formation_energy_meV": [-3, 0, 5], "mean_distance_from_F_to_its_1_nearest_Si_Å": [1.693, 1.691, 1.69]}, "(+1/-1)_above_the_valence_band_eV": [5.192, 5.189, 5.186]}, "biaxial_strain_on_(0 0 1)": {"strain_%": [-2.0, -1.0, 0.0, 1.0, 2.0], "stress_GPa": [-1.82, -0.88, 0.0, 0.78, 1.53], "volume_change_per_unit_strain": 1.85, "band_gap_eV": [7.834, 7.768, 7.702, 7.633, 7.55], "rise_of_the_valence_top_beyond_its_mean_slope_meV": [-1, -1, 0, 4, 21], "charge_+1": {"change_in_formation_energy_meV": [-36, -17, 0, 19, 52], "the_same_at_the_conduction_band_meV": [96, 48, 0, -50, -100], "mean_distance_from_F_to_its_2_nearest_Si_Å": [1.749, 1.751, 1.753, 1.755, 1.758]}, "charge_-1": {"change_in_formation_energy_meV": [20, 6, 0, -1, -2], "mean_distance_from_F_to_its_1_nearest_Si_Å": [1.693, 1.692, 1.691, 1.691, 1.69]}, "(+1/-1)_above_the_valence_band_eV": [5.217, 5.201, 5.189, 5.179, 5.162]}, "uniaxial_stress_along_[1 0 0]_unless_another_is_named": {"strain_%": [-1.0, 0.0, 1.0], "stress_GPa": [-0.8, 0.0, 0.8], "volume_change_per_unit_strain": 0.89, "band_gap_eV": [7.733, 7.702, 7.657], "rise_of_the_valence_top_beyond_its_mean_slope_meV": [0, 0, 13], "charge_+1": {"direction": ["[0 1 0]", null, "[1 0 0]"], "change_in_formation_energy_meV": [-15, 0, 17], "the_same_at_the_conduction_band_meV": [16, 0, -29], "mean_distance_from_F_to_its_2_nearest_Si_Å": [1.751, 1.753, 1.753]}, "charge_-1": {"direction": ["[1 1 0]", null, "[1 0 0]"], "change_in_formation_energy_meV": [-6, 0, -26], "mean_distance_from_F_to_its_1_nearest_Si_Å": [1.691, 1.691, 1.692]}, "(+1/-1)_above_the_valence_band_eV": [5.194, 5.189, 5.168]}}, "run_times": ["HSE06 relaxation and search for lower states of the perfect supercell, in the DFT code (144 atoms): 24 s on one H200.", "HSE06 relaxation and search for lower states, in the DFT code, 2 runs (144 atoms): 26 to 33 s each on one H200.", "HSE06 relaxations and searches for lower states under strain of the perfect supercell, in the DFT code, 2 runs (144 atoms): 36 to 37 s each on one H100.", "HSE06 relaxations and searches for lower states under strain of the perfect supercell, in the DFT code, 3 runs (144 atoms): 38 to 68 s each on one H200.", "HSE06 relaxations and searches for lower states under strain, in the DFT code, 2 runs (144 atoms): 138 to 149 s each on one H200.", "DD-r²SCAN relaxation and search for lower states of the perfect supercell, in the DFT code (144 atoms): 47 s on one H200.", "DD-r²SCAN relaxation and search for lower states, in the DFT code, 2 runs (144 atoms): 34 to 39 s each on one H200.", "r²SCAN relaxation and search for lower states of the perfect supercell, in the DFT code (144 atoms): 97 s on 8 vCPUs (AMD EPYC).", "r²SCAN relaxation and search for lower states, in the DFT code, 2 runs (144 atoms): 69 to 155 s each on 8 vCPUs (AMD EPYC, Intel Xeon)."]}